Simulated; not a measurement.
{"formula": "SrOs2F11", "space_group": "I4/mcm", "property": "effective masses", "method": {"name": "r²SCAN without spin–orbit coupling or phonons, as the bare bands' conductivity masses, averaged over each edge's carriers at 300 K", "program": "The DFT code and BoltzTraP2 26.3.1"}, "notes": ["A carrier's mass is the harmonic mean over directions.", "The distance to the next band is the least at one k-point, among the states within 0.1 eV of the edge.", "A density-of-states mass is that of one band with both spins which would hold as many carriers.", "Spin–orbit coupling on its heavy atoms can change the masses markedly.", "The moments are held in their order, which a real crystal may have lost at 300 K. Another order, even of nearly the same energy, can halve or double a heavy mass.", "Values are capped at 50 mₑ. A heavier mass is only rough, and the interpolation's noise can make it far too light.", "Coordinates of k are in the reciprocal axes of the conventional cell.", "The remaining notes are on the crystal's structure and ground state.", "The magnetic orders were compared without spin–orbit coupling, which is strong on Os, and can change which is lowest.", "r²SCAN can choose the wrong magnetic order, or give one to a crystal that really has none."], "caution": "Some of these results are doubtful; see the notes after them.", "structure": {"cell": {"a": 8.989, "c": 10.792}, "sites": [["Sr", "4a", 0, 0, 0.25], ["Os", "8h", 0.1585, 0.6585, 0], ["F", "4d", 0, 0.5, 0], ["F", "8h", 0.304, 0.804, 0], ["F", "32m", 0.0573, 0.2326, 0.3731]], "relaxed_in": "r²SCAN", "starting_structure": "a guess, made by putting other elements into another crystal's structure, and relaxing or resizing it with learned potentials"}, "values": {"electron_mass_mₑ": "over 50", "electron_masses_by_direction_mₑ": {"in the ab plane": "over 50", "along c": "over 50"}, "electron_density_of_states_mass_mₑ": 30, "effective_density_of_conduction_states_at_300_K_per_cm3": 4.1e+21, "conduction_bottom_at": "near k = (0.7, 0.3, 0)", "distance_to_the_next_conduction_band_of_its_spin_eV": 0.0, "distance_to_the_conduction_bottom_of_the_other_spin_eV": 1.79, "hole_mass_mₑ": 9.5, "hole_masses_by_direction_mₑ": {"in the ab plane": 6.5, "along c": "over 50"}, "hole_density_of_states_mass_mₑ": 5.3, "effective_density_of_valence_states_at_300_K_per_cm3": 3e+20, "valence_top_at": "Γ", "distance_to_the_next_valence_band_of_its_spin_eV": 0.0, "distance_to_the_valence_top_of_the_other_spin_eV": 1.06}, "ground_state": {"method": "r²SCAN", "program": "dft", "energy_above_hull_meV_per_atom": 0, "magnetic_order": "ferromagnetic", "kind_of_order_is_decided_in_this_method": false}, "notes_on_the_results": {"notes": ["Electrons, whose edge lies at a point near k = (0.7, 0.3, 0): 140 mₑ in the ab plane and 210 along c, with a harmonic mean of 160. Their density-of-states mass, that of one band with both spins which would hold as many carriers as all their valleys do, is 29.9 mₑ. At the edge's own wavevector, the next band of its spin lies 0.02 eV higher. Among the states within 0.1 eV of the edge, that vertical distance falls to zero. The other spin's edge lies about 1.79 eV higher.", "Holes, whose edge lies at Γ: 6.48 mₑ in the ab plane and 160 along c, with a harmonic mean of 9.53. Their density-of-states mass, that of one band with both spins which would hold as many carriers as all their valleys do, is 5.28 mₑ. At the edge's own wavevector, the next band of its spin lies 0.14 eV lower. Among the states within 0.1 eV of the edge, that vertical distance falls to zero. The other spin's edge lies about 1.06 eV lower.", "HSE06 puts the conduction bottom at zone-boundary point k = (0.5, 0.5, 0), so the electrons' masses may differ from these.", "The gap of these bands, 0.35 eV, is well under HSE06's, 0.63, so their edges may be other states than the real ones, or have other shapes.", "A check of the slopes at some points suggests that the interpolation makes the electrons about 12% too heavy.", "The remaining notes are on the crystal's structure and ground state.", "The magnetic order is undecided, since the lowest states are too close to rank with confidence.", "Without a U, the gap in r²SCAN of a compound with moments on an open d shell can be several times too narrow."], "on_the_method": {"known_error": "We have no test on magnets or on bands as narrow as its electrons' and holes', whose masses depend strongly on the functional, and whose real carriers often hop as small polarons."}}, "run_times": {"this_property": ["r²SCAN single point with band energies, 5 runs (28 atoms, 108 k-points, spin-polarised): from 23 s (bands at 96 k-points) to 2.4 min (bands at 320 k-points) on 16 vCPUs, summing to 6.3 min.", "BoltzTraP2, band interpolation and Boltzmann transport (28 atoms, 12 bands, 74 irreducible k-points): 4 s on 4 vCPUs (AMD EPYC).", "Together these used 1.7 vCPU-hours."]}}